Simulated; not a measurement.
{"formula": "Sc6BS5", "space_group": "C2/m", "property": "orbital make-up of the electronic states", "method": {"name": "r²SCAN, with Löwdin's projections of the states", "program": "our DFT code", "known_error": "In our tests on 61 crystals, our DFT code and VASP agreed within 0.05 eV on a centre and 1 point on a share nine times in ten, but another choice of orbitals often changes a share by 10 to 60% of itself, and typically moves a centre by 0.1 eV, or by 0.3 for an early metal's d and 0.7 for a metal's p."}, "notes": ["Our DFT code projects the states on free atoms' orbitals, made orthogonal by Löwdin's method, and our own script averages over energy, so counts and shares are approximate.", "A shell's centre is the mean energy of the middle 80% of its filled states, over all its element's atoms, and its marks are the means around their 10% and 90% points. Its count includes its share of the bonds, so a formally empty shell has one too.", "Energies are from the Fermi level, and states are counted down to −17 eV. A shell may have gaps between its marks, so its centre is a mean and needn't be a level. Weight in a distant band can pull a mark far out, and the centre too.", "Densities of states are of both spins, and are converged to about 5%, except beside narrow peaks and in dips. Those at the Fermi level are averaged over about 0.1 eV, so beside a steep edge they take in its tail.", "The rest of the states lies in shells that aren't named, such as most elements' outer s, or in no orbital, as between the atoms. Most metals' empty p shells aren't projected on, so their neighbours' counts and shares take in part of that weight.", "The d shell of Sc is wide enough to take in part of the neighbours' states, so its weight in the filled states and at the Fermi level can be too high."], "values": {"filled_shells": {"Sc 3d": {"electrons_per_atom": 1.9, "centre_eV": -3.43, "lower_mark_eV": null, "upper_mark_eV": -0.4}, "B 2p": {"electrons_per_atom": 2.8, "centre_eV": -1.81, "lower_mark_eV": -3.3, "upper_mark_eV": -1.5}, "S 3p": {"electrons_per_atom": 4.8, "centre_eV": -5.26, "lower_mark_eV": -6.6, "upper_mark_eV": -4.1}}, "states_at_the_fermi_level_per_eV_per_atom": 0.38, "mean_states_per_eV_per_atom_in_ranges_from_the_fermi_level": {"−1.5 to 0 eV": 0.17, "−0.3 to 0 eV": 0.34, "0 to 0.3 eV": 0.42, "0 to 1.5 eV": 0.65}, "shares_at_the_fermi_level_percent": {"Sc 3d": 86, "S 3p": 6, "B 2p": 2, "the rest": 6}, "states_at_the_fermi_level_per_eV_per_atom_of_its_element": {"Sc 3d": 0.66, "B 2p": 0.089, "S 3p": 0.053}}, "structure": {"cell": {"a": 6.346, "b": 10.977, "c": 6.351, "beta": 109.42}, "sites": [["Sc", "4i", 0.2287, 0, 0.7671], ["Sc", "8j", 0.2307, 0.1537, 0.2321], ["B", "2a", 0, 0, 0], ["S", "2d", 0, 0.5, 0.5], ["S", "4g", 0, 0.334, 0], ["S", "4h", 0, 0.1717, 0.5]], "relaxed_in": "r²SCAN", "starting_structure": "a guess, made by putting other elements into another crystal's structure, and relaxing or resizing it with learned potentials"}, "ground_state": {"method": "r²SCAN", "program": "our DFT code", "energy_above_hull_meV_per_atom": 0, "magnetic_order": "none"}, "notes_on_the_results": {"notes": ["Part of Sc 3d lies far down, among the s bands, which pull its lower mark down to −9.0 eV, so that isn't given as a value.", "Within 1.5 eV of the Fermi level the density of states, per eV and atom and averaged over about 0.1 eV, is highest (1.16) at the upper end of that range. Within 1.5 eV of the Fermi level it is lowest (0.049) at −1.35 eV."]}, "run_times": {"this_property": ["Our DFT code, r²SCAN single point with density of states (12 atoms, 294 k-points, 1,859-point k-mesh for the density of states): 40 s on 16 vCPUs (AMD EPYC)."]}}